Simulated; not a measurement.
{"formula": "Mn7Al12", "space_group": "P-1", "property": "magnetic ground state among collinear orders", "method": {"name": "r²SCAN", "program": "dft", "known_error": "On metals of V to Ni other than oxides and halides in our tests, it told rightly whether a magnet has a net moment or is an antiferromagnet in 82 of 96, made strong magnets' net moments 14% too large on average, and gave moments to 13 of 22 that have no magnetic order. Its competing phases and elements may have used one too. Put on one zero, their energies agreed within 0.13 meV per atom in nine of ten, but about one magnetic run in fifty ended in another state."}, "notes": ["The moments are spins alone, and a site's is that within a sphere whose radius is about 0.4 of its atom's shortest bond.", "A label such as Mn1 counts that element's sites, in the structure's order.", "r²SCAN can give a metal moments that are too large, or that the real one lacks, and can choose the wrong order.", "r²SCAN's large moments on Mn made several metals' volumes over 5% too large in our tests."], "caution": "Some of these results are doubtful; see the notes after them.", "structure": {"cell": {"a": 4.931, "b": 6.551, "c": 8.937, "alpha": 87.98, "beta": 74.37, "gamma": 83.13}, "sites": [["Mn", "1a", 0, 0, 0], ["Mn", "2i", 0.1355, 0.1577, 0.4191], ["Mn", "2i", 0.1725, 0.4729, 0.5912], ["Mn", "2i", 0.2228, 0.3437, 0.8804], ["Al", "2i", -0.0061, 0.7028, 0.8262], ["Al", "2i", 0.0443, 0.1178, 0.7093], ["Al", "2i", 0.3128, 0.663, 0.0364], ["Al", "2i", 0.4036, 0.8133, 0.4693], ["Al", "2i", 0.407, 0.4504, 0.2969], ["Al", "2i", 0.483, 0.0187, 0.1627]], "relaxed_in": "r²SCAN", "starting_structure": "a guess, made by putting other elements into another crystal's structure, and relaxing or resizing it with learned potentials"}, "values": {"magnetic_order": "antiferromagnetic", "kind_of_order_is_decided_in_this_method": true, "net_moment_μB_per_formula_unit": 0.0, "site_moments_μB": {"Mn1": [2.68, -2.68], "Mn2": [2.64, -2.64], "Mn3": [3.08, -3.08], "Mn4": [2.81, -2.81], "Al1": [0.09, -0.09], "Al2": [0.09, -0.09]}, "list_of_orders": [{"order": "the ground state's order (spins opposed in none of the Mn3–Mn3 pairs at 2.64 Å, none of the Mn2–Mn3 pairs at 2.69 Å, none of the Mn2–Mn2 pairs at 2.72 Å, none of the Mn3–Mn4 pairs at 2.77 Å and all of the Mn3–Mn3 pairs at 3.24 Å)", "energy_meV_per_magnetic_atom": -43}, {"order": "spins opposed in all of the Mn3–Mn3 pairs at 2.64 Å, all of the Mn2–Mn3 pairs at 2.69 Å, all of the Mn2–Mn2 pairs at 2.72 Å, none of the Mn3–Mn4 pairs at 2.77 Å and none of the Mn3–Mn3 pairs at 3.24 Å", "energy_meV_per_magnetic_atom": -29}, {"order": "spins opposed in all of the Mn3–Mn3 pairs at 2.64 Å, none of the Mn2–Mn3 pairs at 2.69 Å, none of the Mn2–Mn2 pairs at 2.72 Å, none of the Mn3–Mn4 pairs at 2.77 Å and none of the Mn3–Mn3 pairs at 3.24 Å", "energy_meV_per_magnetic_atom": -28}, {"order": "parallel spins", "energy_meV_per_magnetic_atom": 0}]}, "ground_state": {"method": "r²SCAN", "program": "dft", "energy_above_hull_meV_per_atom": 57}, "notes_on_the_results": {"notes": ["By their coarse meshes of k-points, the list's energies can be several meV off.", "Spins are parallel out to 3.21 Å, and opposed in all of the Mn3–Mn3 pairs at 3.26 Å and in none of the Mn1–Mn2 pairs at 4.16 Å.", "This is the lowest state found from 51 collinear starts. The list's distances and energies, per Mn, are from rougher runs with fewer k-points, on the structure relaxed from parallel spins. With the two compared states relaxed and with the full k-points, this state lies 48 meV per Mn below parallel spins. The list leaves out further states, from −25 up.", "By our own fit to the orders' energies, the couplings compete. So a non-collinear order, which this search leaves out, may be lower."]}}